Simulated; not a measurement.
{"series": "Adsorption of EtI on Si(100)", "what_changes": "how the surface is ended", "about": "These values are gathered from the members' own records, and the series may have further members that aren't given here. A pair of members is compared in the methods that have both. The methods disagree on it if two put it in opposite orders, each by more than any stated margin, and it's otherwise too close to tell if one is within that margin. Signs are counted likewise. A percentage is null where the mean size is within the margin. Agreement between methods doesn't show that they're right.", "quantities": [{"quantity": "adsorption energy, in eV", "methods_and_checks": ["Plane-wave PAW DFT, with one adsorbate in a periodic slab's cell. A learned potential proposed the poses, r²SCAN+rVV10 relaxed the best, and the other functionals took its lowest structure, which they relaxed again on metals and left as it was elsewhere, so another form may be lower in them. Each value is for the lowest structure found in which the adsorbate stays whole, counted from the clean slab and the free adsorbate, and is negative for binding. A member that reacted in every start, or in effect in its lowest structure, is missing. Reactions weren't searched for and no barrier was calculated, so a member with no remark on a lower product may be only metastable too. Members can also differ in their cell, as each one's coverage shows, and unlike surfaces in their slab's thickness and in how fully they're ended."], "members": [{"member": "Si(100)-(2×1), with one Cl on each dimer atom", "note": "0.8 per nm²; no bond to the surface; its class is unchecked against measurements", "r²SCAN+rVV10": -0.29, "rev-vdW-DF2": -0.26, "RPBE-D3": -0.27, "HSE06-D3": -0.33, "ωB97M-V": -0.32}, {"member": "Si(100)-(2×1), with one H on each dimer atom", "note": "0.8 per nm²; no bond to the surface; its class is unchecked against measurements", "r²SCAN+rVV10": -0.3, "rev-vdW-DF2": -0.3, "RPBE-D3": -0.3, "HSE06-D3": -0.44, "ωB97M-V": -0.39}, {"member": "Si(100)-(2×1), with one OH and one H on each dimer, and every OH on the same side of the row", "note": "0.8 per nm²; hydrogen-bonded; counted from a metastable form of the clean slab; its class is unchecked against measurements", "r²SCAN+rVV10": -0.44, "rev-vdW-DF2": -0.43, "RPBE-D3": -0.4, "HSE06-D3": -0.53, "ωB97M-V": -0.47}], "agreement": {"margin": 0.05, "all methods": {"on_each_member's_sign": {"agree": 3, "disagree": 0}, "on_each_pair's_order": {"agree": 2, "disagree": 0, "too_close_to_tell": 1}}, "rev-vdW-DF2 against r²SCAN+rVV10": {"on_each_member's_sign": {"agree": 3, "disagree": 0}, "on_each_pair's_order": {"agree": 2, "disagree": 0, "too_close_to_tell": 1}, "mean_difference": 0.0133, "mean_absolute_difference_as_percent_of_the_mean_size": 3.9, "mean_absolute_difference_in_changes_between_members_as_percent_of_their_mean_size": 20.0}, "RPBE-D3 against r²SCAN+rVV10": {"on_each_member's_sign": {"agree": 3, "disagree": 0}, "on_each_pair's_order": {"agree": 2, "disagree": 0, "too_close_to_tell": 1}, "mean_difference": 0.02, "mean_absolute_difference_as_percent_of_the_mean_size": 5.8, "mean_absolute_difference_in_changes_between_members_as_percent_of_their_mean_size": 26.7}, "HSE06-D3 against r²SCAN+rVV10": {"on_each_member's_sign": {"agree": 3, "disagree": 0}, "on_each_pair's_order": {"agree": 2, "disagree": 0, "too_close_to_tell": 1}, "mean_difference": -0.09, "mean_absolute_difference_as_percent_of_the_mean_size": 26.2, "mean_absolute_difference_in_changes_between_members_as_percent_of_their_mean_size": 66.7}, "ωB97M-V against r²SCAN+rVV10": {"on_each_member's_sign": {"agree": 3, "disagree": 0}, "on_each_pair's_order": {"agree": 2, "disagree": 0, "too_close_to_tell": 1}, "mean_difference": -0.05, "mean_absolute_difference_as_percent_of_the_mean_size": 14.6, "mean_absolute_difference_in_changes_between_members_as_percent_of_their_mean_size": 40.0}}}]}